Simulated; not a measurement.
{"material": "amorphous Al₃₇Ta₃₂Si₃₁ oxide", "family": "silicate, aluminate and oxynitride glasses", "design": {"Al": 37, "Mg": 0, "Sr": 0, "La": 0, "Y": 0, "Sc": 0, "Ta": 32, "Ti": 0, "nitrogen": 0}, "nominal_atomic_percent": {"Al": 12.44, "Ta": 10.76, "Si": 10.42, "O": 66.39}, "method": "One small cell of this glass, which a learned potential quenched from the melt. r²SCAN in the DFT code relaxed the atoms without spin, in a cell whose volume the potential had set, and HSE06 was run on the result. A gap lies between a cell's highest filled and lowest empty levels at Γ, so tail and defect states count. The formation energy is from the elements' crystals and O₂ and N₂ molecules, with no correction. The quench is many orders of magnitude faster than any real melt's, and the glass has no hydrogen or pores, so a deposited film may be denser or lighter. This composition may crystallise or unmix when it is really melted.", "check_against_measurements": "None of these values has been checked against measurements.", "atoms_in_the_cell": {"Al": 10, "O": 51, "Si": 8, "Ta": 8}, "shows_crystalline_order": false, "formation_energy_ev_per_atom": -2.988, "r2scan_gap_ev": 3.933, "hse06_gap_ev": 5.057, "relaxation": {"converged": true, "steps": 7, "energy_change_ev": -0.261, "largest_force_left_ev_per_angstrom": 0.047}, "structure_from_the_learned_potential": {"cubic_cell_side_angstrom": 10.461, "positions_angstrom": {"Al": [[1.19, 4.753, 7.369], [5.198, 5.978, 6.082], [9.081, 6.392, 2.515], [3.989, 1.568, 9.196], [7.363, 5.18, 3.93], [4.273, 4.918, 8.784], [7.496, 4.213, 0.907], [0.338, 4.535, 4.187], [1.541, 2.914, 1.673], [3.778, 7.35, 0.358]], "O": [[2.906, 9.932, 4.518], [7.512, 3.508, 7.077], [0.571, 1.968, 0.59], [9.039, 2.209, 5.328], [10.411, 6.224, 1.467], [4.335, 5.679, 10.404], [9.234, 5.248, 3.982], [8.738, 3.124, 1.429], [5.737, 5.317, 7.77], [1.8, 8.955, 6.701], [4.673, 0.643, 0.05], [6.444, 6.199, 4.957], [8.759, 7.878, 3.305], [3.744, 2.165, 4.582], [5.012, 8.364, 1.006], [7.447, 10.408, 7.648], [5.023, 1.194, 7.882], [0.561, 8.668, 4.41], [5.192, 10.405, 2.9], [7.091, 9.487, 10.075], [2.479, 7.135, 1.447], [9.887, 1.098, 3.016], [2.272, 1.357, 8.936], [2.736, 5.381, 8.015], [8.808, 10.046, 4.853], [9.175, 7.695, 5.96], [4.053, 4.704, 5.674], [9.607, 10.006, 0.411], [7.344, 0.63, 1.709], [7.563, 5.541, 2.134], [1.546, 5.646, 3.474], [1.317, 4.317, 5.666], [1.205, 3.16, 3.395], [9.266, 8.23, 8.54], [5.936, 3.496, 1.237], [4.153, 3.325, 9.498], [10.295, 0.272, 8.108], [0.566, 6.486, 7.478], [3.203, 2.39, 1.506], [5.27, 9.883, 5.992], [3.996, 4.581, 2.904], [8.436, 5.87, 7.636], [4.062, 7.233, 6.603], [6.462, 1.494, 5.714], [1.928, 4.562, 1.056], [8.873, 1.558, 9.677], [0.448, 3.457, 8.238], [0.711, 0.644, 5.336], [7.425, 4.552, 9.656], [6.995, 3.571, 4.385], [3.145, 7.943, 9.251]], "Si": [[9.392, 8.541, 4.603], [9.725, 0.914, 4.62], [1.49, 5.966, 1.848], [7.329, 4.781, 8.09], [6.097, 0.463, 6.98], [1.497, 9.679, 5.264], [9.449, 7.099, 7.415], [7.518, 2.744, 5.634]], "Ta": [[2.552, 7.456, 7.602], [5.832, 10.045, 0.964], [0.455, 1.775, 9.072], [4.527, 0.398, 4.523], [3.042, 3.916, 4.382], [8.714, 9.99, 9.127], [4.186, 3.925, 1.085], [9.058, 1.268, 1.282]]}}, "structure_relaxed_by_dft": {"cubic_cell_side_angstrom": 10.461, "positions_angstrom": {"Al": [[1.199, 4.726, 7.371], [5.219, 6.018, 6.083], [9.107, 6.385, 2.505], [3.976, 1.577, 9.184], [7.39, 5.188, 3.949], [4.286, 4.926, 8.798], [7.478, 4.213, 0.911], [0.361, 4.533, 4.181], [1.542, 2.873, 1.67], [3.782, 7.35, 0.368]], "O": [[2.925, 9.992, 4.559], [7.474, 3.497, 7.064], [0.55, 1.938, 0.603], [8.985, 2.146, 5.378], [10.437, 6.164, 1.48], [4.346, 5.688, 10.405], [9.261, 5.255, 3.986], [8.714, 3.117, 1.404], [5.729, 5.327, 7.755], [1.824, 8.966, 6.717], [4.69, 0.658, 0.033], [6.49, 6.208, 4.991], [8.796, 7.882, 3.273], [3.769, 2.223, 4.54], [5.009, 8.373, 1.011], [7.448, 0.032, 7.656], [4.948, 1.167, 7.827], [0.586, 8.68, 4.421], [5.206, 10.437, 2.947], [7.031, 9.554, 10.051], [2.483, 7.124, 1.446], [9.855, 1.078, 3.053], [2.253, 1.413, 8.976], [2.746, 5.386, 8.012], [8.816, 9.999, 4.885], [9.197, 7.614, 5.913], [4.05, 4.778, 5.629], [9.519, 9.977, 0.403], [7.335, 0.645, 1.678], [7.57, 5.55, 2.138], [1.614, 5.625, 3.487], [1.338, 4.315, 5.662], [1.228, 3.165, 3.385], [9.247, 8.225, 8.501], [5.918, 3.489, 1.27], [4.166, 3.335, 9.506], [10.322, 0.274, 8.138], [0.569, 6.462, 7.468], [3.225, 2.373, 1.504], [5.314, 9.857, 5.957], [4.031, 4.623, 2.896], [8.444, 5.837, 7.633], [4.067, 7.259, 6.634], [6.372, 1.512, 5.685], [1.976, 4.531, 1.08], [8.877, 1.552, 9.691], [0.404, 3.461, 8.23], [0.701, 0.646, 5.357], [7.385, 4.524, 9.647], [7.015, 3.574, 4.367], [3.114, 7.925, 9.246]], "Si": [[9.415, 8.516, 4.589], [9.7, 0.882, 4.65], [1.523, 5.938, 1.853], [7.32, 4.761, 8.082], [6.082, 0.454, 6.968], [1.503, 9.696, 5.283], [9.446, 7.081, 7.398], [7.476, 2.73, 5.62]], "Ta": [[2.532, 7.439, 7.603], [5.828, 10.049, 0.949], [0.428, 1.783, 9.08], [4.554, 0.449, 4.545], [3.053, 3.966, 4.344], [8.72, 9.999, 9.133], [4.172, 3.913, 1.078], [9.044, 1.262, 1.302]]}}, "run_times": ["a learned potential's quench at 7 K/ps in LAMMPS, 4 melts to a run, 4 runs (399 to 401 atoms): 4,457 to 4,915 s each on 4 vCPUs (AMD EPYC).", "a learned potential's quench of 6 small cells in LAMMPS (77 atoms): 171 s on 4 vCPUs (AMD EPYC).", "r²SCAN relaxation, 6 runs (77 to 80 atoms): 36 to 76 s each on 16 vCPUs (AMD EPYC).", "r²SCAN single point, 6 runs (77 to 80 atoms): 6 to 15 s each on 16 vCPUs (AMD EPYC, Intel Xeon).", "HSE06 single point, 6 runs (77 to 80 atoms): 20 to 32 s each on 16 vCPUs (AMD EPYC, Intel Xeon)."]}